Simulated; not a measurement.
{"subject": "Diffusion of Cl in place of Ni, with one Ni vacancy, along the Σ5 (310)[001] symmetric tilt boundary of NiAl (CsCl type)", "series": ["Vacancies, alone or with a guest, diffusing along the Σ5 (310)[001] symmetric tilt boundary of NiAl (CsCl type), in which the moving element changes", "Diffusion of Cl in place of Ni, with one Ni vacancy, along grain boundaries of NiAl (CsCl type), in which the boundary changes"], "method": "Plane-wave PAW r²SCAN, at a cutoff of 480 eV, with no spin–orbit coupling, zero-point energy, tunnelling or entropy. The periodic cell has 168 sites and one defect, 8.6 Å from its images. Its size is fixed, as are the atoms at its second boundary, 13.1 Å away. The perfect crystal's cell has 128 sites, and meshes that are about as dense. A learned potential proposed the defect's forms and the hops between them, some of several atoms at once, within about 4.5 Å of the boundary. An optimiser of ours then relaxed on r²SCAN's forces the forms that might be lowest, and the forms and saddles of the lowest routes, aiming at 0.03 eV/Å, on 5 k-points and with a Gaussian smearing of 0.25 eV. Those runs had no spin. It passed by those of the host's hops that the potential, corrected by the case's DFT results, put about 0.3 eV or more under their route's top. For some lesser hop it found only a path that stays under the route's top, and no saddle. Hops in which atoms pass from site to site in a ring round the cell, or that take an antisite about half its width from the rest of the defect, were left out. Each relaxed hop was traced from end to end, in steps that move no atom by more than about 1 Å, so a short one may have no points but its ends and its top. No frequencies were calculated. Each energy is a single point on 28 k-points, with a search for lower electronic states, extrapolated from a smearing of 0.15 eV. There the program solves a few k-points and interpolates to the rest, and the search's trials take a coarser mesh. The other methods are such single points on r²SCAN's deciding structures, on 28 k-points, scaled to their own volume of NiAl: PBEsol (390 eV, lengths × 0.9993) and RPBE (390 eV, lengths × 1.0186). Lengths, charges and moments are r²SCAN's. A route is a chain of hops that carries Cl on without end, at least partly along the named direction, and its migration barrier is its highest point over that defect's lowest form. A guest and its vacancy or extra atom travel together, within about half the cell's width, so routes on which they part are left out. Of the host's atoms only Ni was sent from site to site, so forms and routes with antisites weren't sought, though any that turned up count. They could raise or lower the barrier. Each migration barrier counts from the lowest state in its own cell, so where the boundary binds the mover it can have a higher one than the crystal and still carry more.", "known_errors": "In random cases without a gap, a second search, twice as hard and on another potential, changed the easiest direction's value by 0.03 eV on average (2% of the mean value), and by over 0.1 eV in 4 of 32, and the other direction's by 0.02 eV on average (1% of the mean value), and by over 0.1 eV in 3 of 32. In tests, mostly of metals' grain boundaries, a new search in a cell of about twice the area changed the easiest direction's value by 0.15 eV on average (8% of the mean value), and by over 0.1 eV in 7 of 12, and the other direction's by 0.13 eV on average (6% of the mean value), and by over 0.1 eV in 3 of 11. One ordered boundary or interface at 0 K isn't a real one, which is more disordered and has many routes. ", "lab_check": "Too few measurements could be compared to pass or fail our migration barriers in conducting compounds. The mean error of r²SCAN was 1.56 eV for 3 loosely measured activation energies of guests in films of TiN (205% of their size, with all of ours too high). Such measurements disagree widely, and a film may have open gaps between its grains.", "clean_boundary": {"method": "r²SCAN", "crystal": "CsCl type", "sigma": 5, "disorientation_deg": 36.87, "energy_J_m2": 1.22, "excess_volume_A": 0.39, "work_of_separation_J_m2": 3.52, "roomiest_hole_radius_A": 2.18, "roomiest_hole_radius_in_the_bulk_A": 1.6, "repeat_in_coincidence_cells": 1, "found_by": "A search of 664 trials on interatomic potentials, ranked by the learned PET-MAD, varied the grains' slide, the boundary's number of atoms and its repeat, at the crystal's composition. r²SCAN relaxed the lowest candidates, and this is the lowest of those that ended soundly, or the simplest that ties with it."}, "doubts": ["At the boundary a lone Ni vacancy's lowest route passes through antisites in r²SCAN. Those weren't sought systematically beside the guest, so the guest's barrier may be too high, and its values don't compare with that vacancy's.", "Some of these results are doubtful; see the notes after them."], "in_the_perfect_crystal": [{"defect": "Cl in place of Ni, with one Ni vacancy", "searched": {"PET-MAD": {"starts": 20, "forms": 4, "paths": 14}, "r²SCAN": {"forms": 2, "paths": 1}}, "forms": [{"form": "A", "Cl": {"neighbours_A": {"Al": [2.33, 2.33, 2.34, 2.34]}, "next_atom_beyond_those_A": 3.0, "Voronoi_volume_A3": 14.9, "from_the_nearest_Ni_site_A": 0.77, "Bader_charge_e": -1.24}, "emptiest_Ni_site_before_it_was_emptied": {"neighbours_A": {"Al": [2.48, 2.48, 2.48, 2.48, 2.48, 2.48, 2.48, 2.48], "Ni": [2.86, 2.86, 2.86, 2.86, 2.86, 2.86]}, "next_atom_beyond_those_A": 4.05, "Voronoi_volume_A3": 11.7}, "nearest_atom_to_that_site_now_A": 2.09, "Cl_to_that_A": 2.09, "over_the_lowest_form_eV": {"r²SCAN": 0.0}}, {"form": "B", "Cl": {"neighbours_A": {"Al": [2.41, 2.44, 2.58, 2.58, 2.61, 2.61, 2.78, 2.81], "Ni": [2.82, 2.83, 2.95, 3.0, 3.14, 3.15]}, "next_atom_beyond_those_A": 3.77, "Voronoi_volume_A3": 13.3, "from_the_nearest_Ni_site_A": 0.26, "Bader_charge_e": -1.2}, "emptiest_Ni_site_before_it_was_emptied": {"neighbours_A": {"Al": [2.48, 2.48, 2.48, 2.48, 2.48, 2.48, 2.48, 2.48], "Ni": [2.86, 2.86, 2.86, 2.86, 2.86, 2.86]}, "next_atom_beyond_those_A": 4.05, "Voronoi_volume_A3": 11.7}, "nearest_atom_to_that_site_now_A": 2.33, "Cl_to_that_A": 4.31, "over_the_lowest_form_eV": {"r²SCAN": 0.52}}], "main_hops": [{"hop": 1, "between_forms": ["A", "B"], "atoms_that_move_A": [["Ni", 2.96], ["Cl", 0.97]], "Cl_at_the_top": {"neighbours_A": {"Al": [2.29, 2.31]}, "next_atom_beyond_those_A": 2.54, "Voronoi_volume_A3": 13.9}, "top_over_its_two_ends_eV": {"r²SCAN": [3.03, 2.51]}, "top_over_the_lowest_form_eV": {"r²SCAN": 3.03}}], "lowest_route_in_any_direction": {"hops_in_a_repeat": 5, "repeat_A": 2.86, "highest_hop": 1, "migration_barrier_eV": {"r²SCAN": 3.03, "PBEsol": 2.79, "RPBE": 2.58}}}], "at_the_boundary": [{"defect": "Cl in place of Ni, with one Ni vacancy", "searched": {"PET-MAD": {"starts": 91, "forms": 151, "paths": 772}, "r²SCAN": {"forms": 25, "paths": 15, "further_tops_looked_at": 11}}, "forms": [{"form": "A", "Cl": {"height_A": 0.0, "neighbours_A": {"Ni": [2.39, 2.39], "Al": [2.4, 2.64, 2.64]}, "next_atom_beyond_those_A": 2.95, "Voronoi_volume_A3": 17.3, "from_the_nearest_Ni_site_A": 1.49}, "emptiest_Ni_site_before_it_was_emptied": {"height_A": 1.18, "neighbours_A": {"Ni": [2.36, 2.74, 2.75, 2.86, 2.86], "Al": [2.41, 2.41, 2.44, 2.44, 2.59, 2.59]}, "next_atom_beyond_those_A": 3.1, "Voronoi_volume_A3": 12.6}, "nearest_atom_to_that_site_now_A": 1.49, "Cl_to_that_A": 1.49, "over_the_lowest_form_eV": {"r²SCAN": 0.0}}, {"form": "B", "Cl": {"height_A": 0.02, "neighbours_A": {"Ni": [2.33], "Al": [2.66, 2.69, 2.69, 2.72, 2.96, 2.98]}, "next_atom_beyond_those_A": 3.22, "Voronoi_volume_A3": 17.6, "from_the_nearest_Ni_site_A": 1.35}, "emptiest_Ni_site_before_it_was_emptied": {"height_A": 1.18, "neighbours_A": {"Ni": [2.36, 2.74, 2.75, 2.86, 2.86], "Al": [2.41, 2.41, 2.44, 2.44, 2.59, 2.59]}, "next_atom_beyond_those_A": 3.1, "Voronoi_volume_A3": 12.6}, "nearest_atom_to_that_site_now_A": 1.39, "Cl_to_that_A": 1.39, "over_the_lowest_form_eV": {"r²SCAN": 0.06}}, {"form": "C", "Cl": {"height_A": 0.0, "neighbours_A": {"Ni": [2.19, 2.2, 2.82, 2.83], "Al": [2.4, 2.41, 2.71]}, "next_atom_beyond_those_A": 3.31, "Voronoi_volume_A3": 15.4, "from_the_nearest_Ni_site_A": 1.98}, "emptiest_Ni_site_before_it_was_emptied": {"height_A": 1.18, "neighbours_A": {"Ni": [2.36, 2.74, 2.75, 2.86, 2.86], "Al": [2.41, 2.41, 2.44, 2.44, 2.59, 2.59]}, "next_atom_beyond_those_A": 3.1, "Voronoi_volume_A3": 12.6}, "nearest_atom_to_that_site_now_A": 1.99, "Cl_to_that_A": 1.99, "over_the_lowest_form_eV": {"r²SCAN": 0.65}}, {"form": "D", "Cl": {"height_A": 0.12, "neighbours_A": {"Ni": [2.27, 2.33, 2.46, 2.5], "Al": [2.32, 2.41]}, "next_atom_beyond_those_A": 3.01, "Voronoi_volume_A3": 15.4, "from_the_nearest_Ni_site_A": 1.92}, "emptiest_Ni_site_before_it_was_emptied": {"height_A": 0.0, "neighbours_A": {"Al": [2.55, 2.55, 2.55, 2.55, 2.56, 2.56, 2.56, 2.56], "Ni": [2.86, 2.86, 3.06, 3.06, 3.1, 3.1]}, "next_atom_beyond_those_A": 4.09, "Voronoi_volume_A3": 13.4}, "nearest_atom_to_that_site_now_A": 2.47, "Cl_to_that_A": 2.47, "over_the_lowest_form_eV": {"r²SCAN": 0.91}}, {"form": "E", "Cl": {"height_A": 0.07, "neighbours_A": {"Ni": [2.24, 2.27], "Al": [2.3, 2.38]}, "next_atom_beyond_those_A": 2.8, "Voronoi_volume_A3": 15.6, "from_the_nearest_Ni_site_A": 1.37}, "emptiest_Ni_site_before_it_was_emptied": {"height_A": 1.18, "neighbours_A": {"Ni": [2.36, 2.74, 2.75, 2.86, 2.86], "Al": [2.41, 2.41, 2.44, 2.44, 2.59, 2.59]}, "next_atom_beyond_those_A": 3.1, "Voronoi_volume_A3": 12.6}, "nearest_atom_to_that_site_now_A": 2.32, "Cl_to_that_A": 3.01, "over_the_lowest_form_eV": {"r²SCAN": 1.17}}, {"form": "F", "Cl": {"height_A": 0.01, "neighbours_A": {"Ni": [2.2, 2.3, 2.32], "Al": [2.29]}, "next_atom_beyond_those_A": 2.73, "Voronoi_volume_A3": 14.4, "from_the_nearest_Ni_site_A": 1.51}, "emptiest_Ni_site_before_it_was_emptied": {"height_A": 1.18, "neighbours_A": {"Ni": [2.36, 2.74, 2.75, 2.86, 2.86], "Al": [2.41, 2.41, 2.44, 2.44, 2.59, 2.59]}, "next_atom_beyond_those_A": 3.1, "Voronoi_volume_A3": 12.6}, "nearest_atom_to_that_site_now_A": 2.08, "Cl_to_that_A": 4.0, "host_atoms_well_off_their_sites": 1, "over_the_lowest_form_eV": {"r²SCAN": 1.24}}, {"form": "G", "Cl": {"height_A": 2.56, "neighbours_A": {"Ni": [2.29, 2.36], "Al": [2.42, 2.47]}, "next_atom_beyond_those_A": 2.89, "Voronoi_volume_A3": 16.2, "from_the_nearest_Ni_site_A": 1.29}, "emptiest_Ni_site_before_it_was_emptied": {"height_A": 2.01, "neighbours_A": {"Al": [2.45, 2.45, 2.46, 2.46, 2.52, 2.52, 2.6, 2.6], "Ni": [2.75, 2.85, 2.86, 2.86, 2.96]}, "next_atom_beyond_those_A": 3.97, "Voronoi_volume_A3": 12.3}, "nearest_atom_to_that_site_now_A": 2.17, "Cl_to_that_A": 5.04, "host_atoms_well_off_their_sites": 2, "over_the_lowest_form_eV": {"r²SCAN": 1.99}}, {"form": "H", "Cl": {"height_A": 2.19, "neighbours_A": {"Ni": [2.15, 2.18, 2.48], "Al": [2.35, 2.38]}, "next_atom_beyond_those_A": 2.94, "Voronoi_volume_A3": 14.2, "from_the_nearest_Ni_site_A": 1.78}, "emptiest_Ni_site_before_it_was_emptied": {"height_A": 3.73, "neighbours_A": {"Al": [2.47, 2.47, 2.49, 2.49, 2.51, 2.51, 2.52, 2.52], "Ni": [2.74, 2.76, 2.86, 2.86, 2.91, 2.94]}, "next_atom_beyond_those_A": 3.96, "Voronoi_volume_A3": 11.9}, "nearest_atom_to_that_site_now_A": 2.35, "Cl_to_that_A": 3.3, "host_atoms_well_off_their_sites": 2, "over_the_lowest_form_eV": {"r²SCAN": 3.02}}], "main_hops": [{"hop": 1, "between_forms": ["F", "C"], "atoms_that_move_A": [["Cl", 2.47], ["Ni", 1.88]], "Cl_at_the_top": {"height_A": 0.27, "neighbours_A": {"Ni": [2.14, 2.22, 2.29], "Al": [2.3, 2.55]}, "next_atom_beyond_those_A": 2.86, "Voronoi_volume_A3": 13.6}, "top_over_its_two_ends_eV": {"r²SCAN": [0.5, 1.08]}, "top_over_the_lowest_form_eV": {"r²SCAN": 1.73}}, {"hop": 2, "between_forms": ["E", "D"], "atoms_that_move_A": [["Cl", 1.22]], "Cl_at_the_top": {"height_A": 0.08, "neighbours_A": {"Ni": [2.22, 2.27], "Al": [2.33, 2.45, 2.69]}, "next_atom_beyond_those_A": 2.83, "Voronoi_volume_A3": 15.5}, "top_over_its_two_ends_eV": {"r²SCAN": [2.41, 2.68]}, "top_over_the_lowest_form_eV": {"r²SCAN": 3.59}}, {"hop": 3, "between_forms": ["one that isn't listed", "one that isn't listed"], "atoms_that_move_A": [["Ni", 2.96]], "Ni_at_the_top": {"height_A": 1.54, "neighbours_A": {"Al": [2.32, 2.36, 2.36, 2.42, 2.44, 2.98], "Ni": [2.66, 2.97]}, "next_atom_beyond_those_A": 3.43, "Voronoi_volume_A3": 15.0}, "top_over_the_lowest_form_eV": {"r²SCAN": 3.72}}, {"hop": 4, "between_forms": ["H", "G"], "atoms_that_move_A": [["Ni", 3.05]], "Ni_at_the_top": {"height_A": 3.31, "neighbours_A": {"Cl": [2.19], "Al": [2.31, 2.38, 2.55, 2.58], "Ni": [2.64, 2.7]}, "next_atom_beyond_those_A": 3.19, "Voronoi_volume_A3": 14.6}, "top_over_its_two_ends_eV": {"r²SCAN": [0.72, 1.75]}, "top_over_the_lowest_form_eV": {"r²SCAN": 3.74}}], "lowest_route_along_[001]": {"hops_in_a_repeat": 4, "repeat_A": {"[001]": 2.86, "[1-30]": 0.0}, "highest_hop": 1, "migration_barrier_eV": {"r²SCAN": 1.73, "PBEsol": 1.63, "RPBE": 1.57}}, "lowest_route_along_[1-30]": {"hops_in_a_repeat": 31, "repeat_A": {"[001]": 2.86, "[1-30]": 9.06}, "highest_hop": 4, "migration_barrier_eV": {"r²SCAN": 3.74, "PBEsol": 3.5, "RPBE": 3.35}}}], "result": {"in the perfect crystal": {"migration_barrier_eV": {"r²SCAN": 3.03, "PBEsol": 2.79, "RPBE": 2.58}}, "along [001]": {"migration_barrier_eV": {"r²SCAN": 1.73, "PBEsol": 1.63, "RPBE": 1.57}}, "along [1-30]": {"migration_barrier_eV": {"r²SCAN": 3.74, "PBEsol": 3.5, "RPBE": 3.35}}, "segregation_energy_eV_negative_if_bound": {"r²SCAN": -2.27, "PBEsol": -2.13, "RPBE": -1.95}, "easiest_top_over_the_lowest_state_in_the_perfect_crystal_eV": {"r²SCAN": -0.53, "PBEsol": -0.49, "RPBE": -0.38}, "easiest_direction_less_the_perfect_crystal_eV": {"r²SCAN": -1.29, "PBEsol": -1.16, "RPBE": -1.01}, "agreement": "The methods agree on the sign. In r²SCAN, PBEsol and RPBE the migration barrier is lower along the boundary. They span 0.28 eV, or 22% of the largest.", "with_the_segregation_energy_counted": {"about": "That difference plus the segregation energy is the change in the activation energy of the flux that this defect carries, while it's dilute and in equilibrium with the perfect crystal. A strongly bound one soon fills its sites, and then gains less. Another defect may carry more.", "easiest_direction_less_the_perfect_crystal_eV": {"r²SCAN": -3.56, "PBEsol": -3.28, "RPBE": -2.96}, "agreement": "The methods agree on the sign. In r²SCAN, PBEsol and RPBE that flux has a lower activation energy along the boundary. They span 0.60 eV, or 17% of the largest."}, "log10_rates": {"about": "The common logarithm of (kT/h) exp(−E/kT), per second, with that migration barrier as E. The prefactor is assumed, and entropies and correlation are left out, so it may be off by a few powers of ten. It's for a defect that is already there.", "at_100_C": {"easiest direction": {"r²SCAN": -10.5, "PBEsol": -9.1, "RPBE": -8.3, "spread": 2.2}, "perfect crystal": {"r²SCAN": -28.0, "PBEsol": -24.8, "RPBE": -22.0, "spread": 6.0}}, "at_400_C": {"easiest direction": {"r²SCAN": 0.2, "PBEsol": 0.9, "RPBE": 1.4, "spread": 1.2}, "perfect crystal": {"r²SCAN": -9.5, "PBEsol": -7.7, "RPBE": -6.2, "spread": 3.3}}}}, "structures": {"of": "Cl in place of Ni, with one Ni vacancy, at the boundary, relaxed in r²SCAN", "cell_A": [[8.5913, 0.0, 0.0], [0.0, 9.056, 0.0], [0.0, 0.0, 26.1439]], "boundary_at_z_A": 13.07, "symbols": "Al Al Al Al Al Al Al Al Al Al Al Al Al Al Al Ni Ni Ni Ni Ni Ni Ni Ni Ni Al Al Al Al Al Al Al Al Al Al Al Al Al Al Al Al Al Al Al Al Al Al Al Al Al Al Al Al Al Al Al Al Al Al Al Al Al Al Al Al Al Al Al Al Al Al Al Al Al Al Al Al Al Al Al Al Al Al Al Al Al Al Al Al Al Al Al Al Al Ni Ni Ni Ni Ni Ni Ni Ni Ni Ni Ni Ni Ni Ni Ni Ni Ni Ni Ni Ni Ni Ni Ni Ni Ni Ni Ni Ni Ni Ni Ni Ni Ni Ni Ni Ni Ni Ni Ni Ni Ni Ni Ni Ni Ni Ni Ni Ni Ni Ni Ni Ni Ni Ni Ni Ni Ni Ni Ni Ni Ni Ni Ni Ni Ni Ni Ni Ni Ni Ni Ni Ni Ni Cl", "lowest_form_A": [[1.43, 5.4, 0.0], [1.43, 2.71, 1.27], [1.43, 0.0, 1.85], [1.43, 0.0, 24.29], [1.43, 2.71, 24.87], [4.3, 5.4, 0.0], [4.3, 2.71, 1.27], [4.3, 0.0, 1.85], [4.3, 0.0, 24.29], [4.3, 2.71, 24.87], [7.16, 5.4, 0.0], [7.16, 2.71, 1.27], [7.16, 0.0, 1.85], [7.16, 0.0, 24.29], [7.16, 2.71, 24.87], [0.0, 1.01, 0.0], [0.0, 7.2, 1.18], [0.0, 7.2, 24.96], [2.86, 1.01, 0.0], [2.86, 7.2, 1.18], [2.86, 7.2, 24.96], [5.73, 1.01, 0.0], [5.73, 7.2, 1.18], [5.73, 7.2, 24.96], [1.43, 6.34, 2.91], [1.43, 3.62, 3.85], [1.43, 0.89, 4.73], [1.43, 7.26, 5.58], [1.42, 4.52, 6.53], [1.43, 1.78, 7.47], [1.43, 8.14, 8.32], [1.42, 5.43, 9.2], [1.41, 2.72, 10.14], [1.46, 8.99, 11.11], [1.48, 6.38, 11.78], [1.43, 3.93, 13.07], [1.48, 6.38, 14.36], [1.46, 8.98, 15.03], [1.41, 2.72, 16.0], [1.42, 5.44, 16.94], [1.43, 8.14, 17.82], [1.43, 1.78, 18.67], [1.42, 4.52, 19.61], [1.43, 7.26, 20.56], [1.43, 0.89, 21.41], [1.43, 3.62, 22.29], [1.43, 6.34, 23.23], [4.3, 6.34, 2.91], [4.3, 3.62, 3.85], [4.29, 0.89, 4.73], [4.3, 7.26, 5.58], [4.3, 4.51, 6.54], [4.3, 1.78, 7.48], [4.3, 8.17, 8.31], [4.31, 5.4, 9.21], [4.29, 2.71, 10.13], [4.3, 9.02, 11.18], [4.31, 6.32, 11.79], [4.27, 3.67, 13.07], [4.31, 6.32, 14.35], [4.3, 9.02, 14.97], [4.29, 2.71, 16.01], [4.31, 5.4, 16.94], [4.3, 8.17, 17.83], [4.3, 1.78, 18.66], [4.3, 4.51, 19.61], [4.3, 7.26, 20.56], [4.3, 0.89, 21.41], [4.3, 3.62, 22.29], [4.3, 6.34, 23.23], [7.16, 6.34, 2.91], [7.16, 3.62, 3.85], [7.16, 0.89, 4.73], [7.16, 7.26, 5.58], [7.16, 4.52, 6.53], [7.16, 1.78, 7.48], [7.16, 8.15, 8.32], [7.15, 5.43, 9.21], [7.21, 2.67, 10.24], [7.14, 9.06, 11.21], [7.1, 6.34, 11.79], [7.1, 3.7, 13.07], [7.1, 6.34, 14.35], [7.14, 9.06, 14.93], [7.21, 2.67, 15.9], [7.16, 5.43, 16.93], [7.16, 8.15, 17.82], [7.16, 1.78, 18.66], [7.16, 4.52, 19.61], [7.16, 7.26, 20.56], [7.16, 0.89, 21.41], [7.16, 3.62, 22.29], [7.16, 6.34, 23.23], [0.0, 4.57, 2.01], [-0.0, 1.76, 2.96], [0.0, 8.17, 3.74], [-0.0, 5.43, 4.72], [-0.0, 2.69, 5.67], [0.0, -0.01, 6.53], [-0.01, 6.35, 7.38], [-0.02, 3.6, 8.36], [0.0, 0.85, 9.32], [-0.03, 7.28, 10.14], [0.0, 4.54, 11.05], [-0.03, 7.84, 13.07], [0.0, 4.54, 15.09], [-0.02, 7.28, 16.01], [0.0, 0.85, 16.82], [-0.02, 3.6, 17.78], [-0.01, 6.35, 18.77], [0.0, -0.01, 19.61], [-0.0, 2.69, 20.47], [-0.0, 5.43, 21.42], [0.0, 8.17, 22.4], [0.0, 1.77, 23.18], [-0.0, 4.57, 24.14], [2.86, 4.57, 2.01], [2.86, 1.77, 2.96], [2.86, 8.17, 3.73], [2.86, 5.43, 4.73], [2.86, 2.69, 5.67], [2.86, -0.01, 6.52], [2.87, 6.34, 7.38], [2.86, 3.61, 8.33], [2.84, 0.89, 9.33], [2.91, 7.23, 10.05], [2.83, 4.46, 11.06], [2.92, 1.84, 11.86], [2.92, 8.02, 13.07], [2.92, 1.84, 14.28], [2.83, 4.46, 15.08], [2.91, 7.23, 16.09], [2.84, 0.89, 16.81], [2.86, 3.61, 17.81], [2.87, 6.34, 18.76], [2.86, -0.0, 19.62], [2.86, 2.7, 20.47], [2.86, 5.43, 21.41], [2.86, 8.17, 22.41], [2.86, 1.77, 23.18], [2.86, 4.57, 24.14], [5.73, 4.57, 2.01], [5.73, 1.77, 2.96], [5.73, 8.17, 3.73], [5.73, 5.43, 4.73], [5.73, 2.69, 5.67], [5.73, -0.0, 6.52], [5.73, 6.35, 7.38], [5.76, 3.59, 8.36], [5.74, 0.89, 9.33], [5.71, 7.28, 10.07], [5.74, 4.45, 11.05], [5.66, 1.84, 11.9], [5.76, 8.12, 13.07], [5.66, 1.84, 14.24], [5.74, 4.45, 15.09], [5.71, 7.28, 16.08], [5.74, 0.89, 16.81], [5.76, 3.59, 17.78], [5.73, 6.35, 18.76], [5.73, 0.0, 19.62], [5.73, 2.69, 20.47], [5.73, 5.43, 21.42], [5.73, 8.17, 22.41], [5.73, 1.77, 23.18], [5.73, 4.57, 24.13], [0.87, 1.59, 13.07]], "top_of_the_easiest_route_A": [[1.43, 5.4, 0.0], [1.43, 2.71, 1.27], [1.43, 0.0, 1.85], [1.43, 0.0, 24.29], [1.43, 2.71, 24.87], [4.3, 5.4, 0.0], [4.3, 2.71, 1.27], [4.3, 0.0, 1.85], [4.3, 0.0, 24.29], [4.3, 2.71, 24.87], [7.16, 5.4, 0.0], [7.16, 2.71, 1.27], [7.16, 0.0, 1.85], [7.16, 0.0, 24.29], [7.16, 2.71, 24.87], [0.0, 1.01, 0.0], [0.0, 7.2, 1.18], [0.0, 7.2, 24.96], [2.86, 1.01, 0.0], [2.86, 7.2, 1.18], [2.86, 7.2, 24.96], [5.73, 1.01, 0.0], [5.73, 7.2, 1.18], [5.73, 7.2, 24.96], [1.42, 6.35, 2.92], [1.41, 3.63, 3.85], [1.4, 0.9, 4.73], [1.4, 7.28, 5.58], [1.4, 4.54, 6.54], [1.39, 1.8, 7.49], [1.4, 8.18, 8.32], [1.4, 5.47, 9.21], [1.34, 2.7, 10.31], [1.37, 9.13, 11.31], [1.41, 6.38, 11.81], [1.51, 3.78, 13.1], [1.5, 6.31, 14.38], [1.57, 8.92, 15.07], [1.54, 2.65, 15.9], [1.47, 5.4, 16.95], [1.47, 8.13, 17.85], [1.47, 1.76, 18.67], [1.47, 4.49, 19.6], [1.46, 7.24, 20.57], [1.46, 0.88, 21.42], [1.45, 3.61, 22.29], [1.44, 6.33, 23.23], [4.28, 6.34, 2.92], [4.28, 3.63, 3.85], [4.28, 0.91, 4.74], [4.27, 7.28, 5.58], [4.25, 4.54, 6.54], [4.24, 1.81, 7.49], [4.24, 8.2, 8.33], [4.23, 5.44, 9.22], [4.19, 2.75, 10.15], [4.2, 9.04, 11.2], [4.25, 6.35, 11.8], [4.3, 3.71, 13.1], [4.36, 6.34, 14.36], [4.32, 9.04, 14.96], [4.31, 2.67, 15.95], [4.37, 5.39, 16.96], [4.37, 8.14, 17.86], [4.36, 1.76, 18.68], [4.33, 4.49, 19.6], [4.33, 7.24, 20.57], [4.32, 0.88, 21.42], [4.32, 3.61, 22.29], [4.31, 6.33, 23.23], [7.15, 6.34, 2.92], [7.14, 3.63, 3.86], [7.14, 0.91, 4.74], [7.13, 7.28, 5.59], [7.13, 4.54, 6.55], [7.12, 1.81, 7.49], [7.11, 8.18, 8.33], [7.12, 5.48, 9.19], [7.11, 2.76, 10.13], [7.07, 9.02, 11.09], [7.1, 6.46, 11.8], [7.15, 4.08, 13.03], [7.19, 6.39, 14.38], [7.23, 9.0, 15.0], [7.25, 2.67, 15.95], [7.21, 5.38, 16.94], [7.21, 8.16, 17.83], [7.21, 1.75, 18.65], [7.2, 4.49, 19.6], [7.19, 7.24, 20.57], [7.18, 0.88, 21.43], [7.18, 3.61, 22.29], [7.17, 6.33, 23.23], [-0.01, 4.57, 2.01], [-0.01, 1.77, 2.96], [-0.02, 8.18, 3.74], [-0.02, 5.45, 4.73], [-0.03, 2.71, 5.68], [-0.04, 0.02, 6.54], [-0.03, 6.38, 7.38], [-0.02, 3.63, 8.38], [-0.03, 0.89, 9.35], [-0.0, 7.33, 10.12], [-0.06, 4.62, 10.99], [0.08, 7.97, 13.16], [0.66, 1.6, 13.96], [0.06, 4.45, 15.07], [0.04, 7.23, 16.09], [0.08, 0.87, 16.78], [0.06, 3.55, 17.76], [0.04, 6.33, 18.77], [0.03, -0.03, 19.65], [0.03, 2.67, 20.47], [0.03, 5.42, 21.41], [0.02, 8.16, 22.41], [0.01, 1.76, 23.18], [0.01, 4.57, 24.14], [2.85, 4.57, 2.01], [2.85, 1.77, 2.96], [2.85, 8.18, 3.74], [2.84, 5.45, 4.73], [2.83, 2.7, 5.68], [2.83, 0.02, 6.51], [2.83, 6.38, 7.38], [2.78, 3.61, 8.38], [2.77, 0.91, 9.36], [2.82, 7.33, 10.1], [2.79, 4.49, 11.08], [2.84, 1.88, 12.1], [2.86, 8.04, 13.08], [2.94, 4.54, 15.17], [2.96, 7.23, 16.1], [2.94, 0.82, 16.9], [2.9, 3.55, 17.76], [2.91, 6.33, 18.77], [2.9, -0.02, 19.63], [2.9, 2.68, 20.46], [2.89, 5.42, 21.41], [2.88, 8.17, 22.4], [2.88, 1.76, 23.18], [2.87, 4.57, 24.13], [5.72, 4.57, 2.01], [5.72, 1.78, 2.97], [5.71, 8.18, 3.74], [5.7, 5.45, 4.73], [5.7, 2.72, 5.68], [5.69, 0.02, 6.54], [5.68, 6.37, 7.39], [5.67, 3.64, 8.34], [5.67, 0.92, 9.34], [5.64, 7.27, 10.07], [5.71, 4.53, 11.03], [5.46, 1.86, 11.84], [5.68, 8.08, 13.08], [5.69, 1.81, 14.25], [5.8, 4.43, 15.08], [5.77, 7.23, 16.1], [5.78, 0.88, 16.77], [5.78, 3.57, 17.79], [5.78, 6.33, 18.78], [5.78, -0.02, 19.65], [5.77, 2.68, 20.47], [5.76, 5.41, 21.41], [5.75, 8.16, 22.42], [5.74, 1.76, 23.18], [5.74, 4.57, 24.14], [-1.13, 1.81, 12.8]]}, "notes_on_the_results": {"doubts": ["For Cl in place of Ni, with one Ni vacancy, at the boundary: in this narrow cell it can travel through its periodic image, by a closed row of displaced atoms or by leaving a part of itself behind, which is no lone defect's route. Such forms, and the hops whose proposed paths do so, were set aside. "]}, "run_times": ["search for forms and paths on the learned potential PET-MAD, 2 runs (167 atoms): 2,016 to 3,985 s each on 16 vCPUs (Intel Xeon).", "r²SCAN relaxations of forms, paths and saddles in the DFT code, 52 runs (127 to 167 atoms): 109 to 7,955 s each on 8 vCPUs (AMD EPYC, AMD EPYC 9755, Intel Xeon).", "search for forms and paths on the learned potential PET-MAD, 13 runs (127 to 167 atoms): 4 to 795 s each on 8 vCPUs (AMD EPYC, Intel Xeon).", "r²SCAN single point, with a search for lower electronic states, in the DFT code, 15 runs (127 to 167 atoms): 33 to 47 s each on one H100.", "PBEsol stresses of the perfect crystal, for its lattice, in the DFT code (2 atoms): 5 s on 16 vCPUs (AMD EPYC).", "PBEsol single point, with a search for lower electronic states, in the DFT code, 5 runs (167 atoms): 21 to 27 s each on one H100.", "RPBE stresses of the perfect crystal, for its lattice, in the DFT code (2 atoms): 7 s on 16 vCPUs (AMD EPYC).", "RPBE single point, with a search for lower electronic states, in the DFT code, 5 runs (167 atoms): 21 to 26 s each on one H100.", "r²SCAN single point, with a search for lower electronic states, in the DFT code, 2 runs (128 to 168 atoms): 32 to 44 s each on one H200.", "PBEsol single point, with a search for lower electronic states, in the DFT code, 3 runs (127 to 168 atoms): 138 to 455 s each on 16 vCPUs (AMD EPYC, Intel Xeon).", "RPBE single point, with a search for lower electronic states, in the DFT code, 3 runs (127 to 168 atoms): 76 to 301 s each on 16 vCPUs (AMD EPYC).", "PBEsol single point, with a search for lower electronic states, in the DFT code (128 atoms): 17 s on one H200.", "RPBE single point, with a search for lower electronic states, in the DFT code (128 atoms): 20 s on one H200."]}